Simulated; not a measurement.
{"formula": "PbSc2(SeO3)4", "space_group": "P1", "property": "Bader charges", "method": {"name": "r²SCAN, with Bader's analysis of the density", "program": "our DFT code", "known_error": "In our tests on over 100 crystals, our DFT code's and VASP's mean charges of an element differed by 0.01 e in the median, and by about 0.3 e at most, in perchlorates, where our DFT code's match a calculation with all the electrons."}, "notes": ["A Bader charge is not an oxidation state: in a salt it's usually smaller, and in an alloy it also counts how the atoms share the space.", "Our own script averages the atoms' charges, and gives any maximum of the density on a bond between two like atoms of a non-metal or metalloid to those atoms.", "The values leave out spin–orbit coupling.", "The remaining notes are on the crystal's structure and ground state.", "The gap in r²SCAN is typically 20 to 30% too narrow, by our tests.", "With spin–orbit coupling a gap in r²SCAN is usually too narrow, so it needn't be nearer the real one than the gap without."], "structure": {"cell": {"a": 5.386, "b": 6.926, "c": 7.919, "alpha": 94.19, "beta": 92.28, "gamma": 96.09}, "sites": [["Pb", "1a", -0.0047, 0.003, 0.0002], ["Sc", "1a", 0.1026, 0.004, 0.4786], ["Sc", "1a", 0.5894, 0.4994, 0.9711], ["Se", "1a", 0.0806, 0.4553, 0.7147], ["Se", "1a", 0.1074, 0.5511, 0.2338], ["Se", "1a", 0.5854, 0.8029, 0.6555], ["Se", "1a", 0.6092, 0.1975, 0.2921], ["O", "1a", 0.0932, 0.712, 0.4012], ["O", "1a", 0.0989, 0.2962, 0.5448], ["O", "1a", 0.2418, 0.355, 0.8723], ["O", "1a", 0.3164, 0.078, 0.2643], ["O", "1a", 0.4099, 0.5921, 0.1848], ["O", "1a", 0.4156, 0.9899, 0.6323], ["O", "1a", 0.5499, 0.7668, 0.8658], ["O", "1a", 0.6684, 0.2435, 0.0861], ["O", "1a", 0.7799, 0.4024, 0.7655], ["O", "1a", 0.7934, 0.0131, 0.3022], ["O", "1a", 0.8808, 0.9232, 0.6792], ["O", "1a", 0.9447, 0.6546, 0.0753]], "relaxed_in": "r²SCAN", "starting_structure": "a guess, made by putting other elements into another crystal's structure, and relaxing or resizing it with learned potentials"}, "values": {"mean_charges_e": {"Pb": 1.53, "Sc": 2.17, "Se": 2.09, "O": -1.19}, "mean_basin_volumes_Å3": {"Pb": 23.9, "Sc": 8.4, "Se": 15.8, "O": 15.7}}, "ground_state": {"method": "r²SCAN", "program": "our DFT code", "energy_above_hull_meV_per_atom": 0, "magnetic_order": "none"}, "run_times": {"this_property": ["Our DFT code, r²SCAN single point with Bader charges (19 atoms, 140 k-points): 42 s on 16 vCPUs (Intel Xeon)."]}}